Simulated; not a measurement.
{"series": "Paramagnetic La on a cation's site, where that cation's formal charge and the defect's charge add to +4, with S = 1/2", "what_changes": "the host or the site, and with them perhaps the atom that holds the spin", "about": "These values are gathered from the members' own records, and the series may have further members that aren't given here. A pair of members is compared in the methods that have both. The methods disagree on it if two put it in opposite orders, each by more than any stated margin, and it's otherwise too close to tell if one is within that margin. Signs are counted likewise. A percentage is null where the mean size is within the margin. Agreement between methods doesn't show that they're right.", "quantities": [{"quantity": "the isotropic hyperfine coupling of ¹³⁹La, in MHz", "methods_and_checks": ["These are calculated by DFT in VASP, in HSE06, a dielectric-dependent PBE0, r²SCAN and PBEsol, all at HSE06's static structure, with no spin–orbit coupling. Even in the hybrids, a small isotropic part can be off by tens of per cent or more for that reason, as each record's tests on radicals show. Each cell has one k-point. For the same spin density a coupling goes as 1/S. Against measured couplings, HSE06's median error in size was 7% for nuclei other than transition-metal guests' own, which passed our check, and 39% for those, which missed it: d³ and d⁵ ions were too small, and the d⁷ and d⁸ ions of Co, Ni and Cu too large."], "members": [{"member": "La_Al(+1) in α-Al₂O₃", "HSE06": 42.7, "DD-PBE0": 56.8, "r²SCAN": 39.4, "PBEsol": -16.4}, {"member": "La_Hf(0) in Hf₀.₅Zr₀.₅O₂ in hafnia's polar orthorhombic form, with Hf and Zr in alternate (001) planes", "note": "a small coupling of Zr is rough; perhaps not the lowest state", "HSE06": 36.5, "DD-PBE0": 36.0, "r²SCAN": 46.6, "PBEsol": 27.8}, {"member": "La_Hf(0) in hafnon, HfSiO₄", "HSE06": 12.2, "DD-PBE0": 12.4, "r²SCAN": 17.5, "PBEsol": 5.29}, {"member": "La_Hf(0) in monoclinic HfO₂", "HSE06": 129.0, "DD-PBE0": 128.0, "r²SCAN": 144.0}, {"member": "La_Hf(0) in polar orthorhombic HfO₂", "note": "its own record has a further note; perhaps not the lowest state", "HSE06": 120.0, "DD-PBE0": 116.0, "r²SCAN": 129.0}, {"member": "La_Zr(0) in Hf₀.₅Zr₀.₅O₂ in hafnia's polar orthorhombic form, with Hf and Zr in alternate (001) planes", "note": "a small coupling of Zr is rough; perhaps not the lowest state", "HSE06": 121.0, "DD-PBE0": 115.0, "r²SCAN": 130.0}, {"member": "La_Zr(0) in monoclinic ZrO₂", "note": "a small coupling of Zr is rough; perhaps not the lowest state", "HSE06": 123.0, "DD-PBE0": 120.0, "r²SCAN": 137.0}, {"member": "La_Zr(0) in zircon, ZrSiO₄", "note": "a small coupling of Zr is rough", "HSE06": 11.7, "DD-PBE0": 11.9, "r²SCAN": 16.5, "PBEsol": 5.14}]}, {"quantity": "the net spin in the space that is nearer to the guest than to any other atom, in electrons", "methods_and_checks": ["These are calculated by DFT in VASP, in HSE06, a dielectric-dependent PBE0, r²SCAN and PBEsol, all at HSE06's static structure, with no spin–orbit coupling. Even in the hybrids, a small isotropic part can be off by tens of per cent or more for that reason, as each record's tests on radicals show. Each cell has one k-point. For the same spin density a coupling goes as 1/S. Against measured couplings, HSE06's median error in size was 7% for nuclei other than transition-metal guests' own, which passed our check, and 39% for those, which missed it: d³ and d⁵ ions were too small, and the d⁷ and d⁸ ions of Co, Ni and Cu too large."], "members": [{"member": "La_Al(+1) in α-Al₂O₃", "HSE06": 0.03, "DD-PBE0": 0.028, "r²SCAN": 0.036, "PBEsol": 0.041}, {"member": "La_Hf(0) in Hf₀.₅Zr₀.₅O₂ in hafnia's polar orthorhombic form, with Hf and Zr in alternate (001) planes", "note": "a small coupling of Zr is rough; perhaps not the lowest state", "HSE06": 0.01, "DD-PBE0": 0.01, "r²SCAN": 0.011, "PBEsol": 0.013}, {"member": "La_Hf(0) in hafnon, HfSiO₄", "HSE06": 0.004, "DD-PBE0": 0.004, "r²SCAN": 0.006, "PBEsol": 0.007}, {"member": "La_Hf(0) in monoclinic HfO₂", "HSE06": 0.024, "DD-PBE0": 0.024, "r²SCAN": 0.025, "PBEsol": 0.028}, {"member": "La_Hf(0) in polar orthorhombic HfO₂", "note": "its own record has a further note; perhaps not the lowest state", "HSE06": 0.031, "DD-PBE0": 0.032, "r²SCAN": 0.033, "PBEsol": 0.035}, {"member": "La_Zr(0) in Hf₀.₅Zr₀.₅O₂ in hafnia's polar orthorhombic form, with Hf and Zr in alternate (001) planes", "note": "a small coupling of Zr is rough; perhaps not the lowest state", "HSE06": 0.031, "DD-PBE0": 0.032, "r²SCAN": 0.033, "PBEsol": 0.035}, {"member": "La_Zr(0) in monoclinic ZrO₂", "note": "a small coupling of Zr is rough; perhaps not the lowest state", "HSE06": 0.023, "DD-PBE0": 0.023, "r²SCAN": 0.024, "PBEsol": 0.027}, {"member": "La_Zr(0) in zircon, ZrSiO₄", "note": "a small coupling of Zr is rough", "HSE06": 0.004, "DD-PBE0": 0.004, "r²SCAN": 0.005, "PBEsol": 0.007}], "agreement": {"margin": 0.02, "all methods": {"on_each_member's_sign": {"agree": 5, "disagree": 0, "too_close_to_tell": 3}, "on_each_pair's_order": {"agree": 8, "disagree": 0, "too_close_to_tell": 20}}, "DD-PBE0 against HSE06": {"on_each_member's_sign": {"agree": 5, "disagree": 0, "too_close_to_tell": 3}, "on_each_pair's_order": {"agree": 8, "disagree": 0, "too_close_to_tell": 20}, "mean_difference": 0.0, "mean_absolute_difference_as_percent_of_the_mean_size": null, "mean_absolute_difference_in_changes_between_members_as_percent_of_their_mean_size": null}, "r²SCAN against HSE06": {"on_each_member's_sign": {"agree": 5, "disagree": 0, "too_close_to_tell": 3}, "on_each_pair's_order": {"agree": 8, "disagree": 0, "too_close_to_tell": 20}, "mean_difference": 0.002, "mean_absolute_difference_as_percent_of_the_mean_size": null, "mean_absolute_difference_in_changes_between_members_as_percent_of_their_mean_size": null}, "PBEsol against HSE06": {"on_each_member's_sign": {"agree": 5, "disagree": 0, "too_close_to_tell": 3}, "on_each_pair's_order": {"agree": 8, "disagree": 0, "too_close_to_tell": 20}, "mean_difference": 0.0045, "mean_absolute_difference_as_percent_of_the_mean_size": null, "mean_absolute_difference_in_changes_between_members_as_percent_of_their_mean_size": null}}}]}